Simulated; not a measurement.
{"subject": "Diffusion of F along the Σ13 (510)[001] symmetric tilt boundary of Mo (bcc)", "series": ["Solutes and the host's own atoms diffusing along the Σ13 (510)[001] symmetric tilt boundary of Mo (bcc), in which the moving element changes", "Diffusion of F along grain boundaries of Mo (bcc), in which the boundary changes", "Diffusion of F along the Σ13 (510)[001] symmetric tilt boundary of metals, in which the host changes"], "method": "Plane-wave PAW r²SCAN, at a cutoff of 570 eV, with no spin–orbit coupling, zero-point energy, tunnelling or entropy. The periodic cell has 126 sites and one defect, 9.3 Å from its images. Its size is fixed, as are the atoms at its second boundary, 13.2 Å away. The perfect crystal's cell has 128 sites, and meshes that are about as dense. A learned potential proposed the defect's forms and the hops between them, some of several atoms at once, within about 4.5 Å of the boundary. An optimiser of ours then relaxed on r²SCAN's forces the forms that might be lowest, and the forms and saddles of the lowest routes, aiming at 0.03 eV/Å, on 6 k-points and with a Gaussian smearing of 0.25 eV. Those runs had no spin. Hops in which atoms pass from site to site in a ring round the cell were left out. Each relaxed hop was traced from end to end, in steps that move no atom by more than about 1 Å, so a short one may have no points but its ends and its top. No frequencies were calculated. Each energy is a single point on 30 k-points, with a search for lower electronic states, extrapolated from a smearing of 0.15 eV. There the program solves a few k-points and interpolates to the rest, and the search's trials take a coarser mesh. The other methods are such single points on r²SCAN's deciding structures, on 30 k-points, scaled to their own volume of Mo: PBEsol (510 eV, lengths × 0.9932) and RPBE (510 eV, lengths × 1.008). Lengths, charges and moments are r²SCAN's. A route is a chain of hops that carries F on without end, at least partly along the named direction, and its migration barrier is its highest point over that defect's lowest form. A guest and its vacancy or extra atom travel together, within about half the cell's width, so routes on which they part are left out. Each activation energy counts from the lowest state in its own cell, so where the boundary binds the mover it can have a higher one than the crystal and still carry more. An activation energy adds the cost of forming that defect from the lowest state of F in the same cell, with the host's atoms taken from or given to the perfect crystal.", "known_errors": "In random cases without a gap, a second search, twice as hard and on another potential, changed the easiest direction's value by 0.03 eV on average (2% of the mean value), and by over 0.1 eV in 4 of 32, and the other direction's by 0.02 eV on average (1% of the mean value), and by over 0.1 eV in 3 of 32. In tests, mostly of metals' grain boundaries, a new search in a cell of about twice the area changed the easiest direction's value by 0.15 eV on average (8% of the mean value), and by over 0.1 eV in 7 of 12, and the other direction's by 0.13 eV on average (6% of the mean value), and by over 0.1 eV in 3 of 11. One ordered boundary or interface at 0 K isn't a real one, which is more disordered and has many routes.", "lab_check": "This sort missed its lab check, of activation energies in metals. Differences between guests in one metal were off by 0.41 eV, or 148% of their measured size. Differences between metals' self-diffusion were off by 0.50 eV, or 54% of their measured size. Most guests' measurements are of the triple product, which includes segregation, and were compared with the route's top over the guest in the perfect crystal. The median of three of our higher-energy boundaries stood for a polycrystal. Each was taken in its easiest direction, though a real polycrystal needs the harder ones too.", "clean_boundary": {"method": "r²SCAN", "crystal": "bcc", "sigma": 13, "disorientation_deg": 22.62, "energy_J_m2": 1.951, "excess_volume_A": 0.21, "work_of_separation_J_m2": 4.9, "roomiest_hole_radius_A": 2.31, "roomiest_hole_radius_in_the_bulk_A": 1.76, "repeat_in_coincidence_cells": 1, "found_by": "A search of 3,068 trials on interatomic potentials, ranked by the learned PET-MAD, varied the grains' slide, the boundary's number of atoms and its repeat, at the crystal's composition. r²SCAN relaxed the lowest candidates, and this is the lowest of those that ended soundly, or the simplest that ties with it."}, "in_the_perfect_crystal": [{"defect": "F on a site", "searched": {"PET-MAD": {"starts": 5, "forms": 1}, "r²SCAN": {"forms": 1}}, "forms": [{"form": "A", "F": {"neighbours_A": {"Mo": [2.16, 2.32, 2.32, 2.33, 2.33]}, "next_atom_beyond_those_A": 3.35, "Voronoi_volume_A3": 14.7, "from_the_nearest_Mo_site_A": 1.08, "Bader_charge_e": -0.79}, "over_the_lowest_form_eV": {"r²SCAN": 0.0}}], "lowest_form_over_the_lowest_state_of_F_here_eV": {"r²SCAN": 0.0, "PBEsol": 0.0, "RPBE": 0.0}}, {"defect": "F in place of Mo, with one Mo vacancy", "not_calculated": "The learned potential put this defect's forms, and any routes that it found, over 1 eV above another's."}, {"defect": "F as an interstitial", "searched": {"PET-MAD": {"starts": 18, "forms": 1, "paths": 12}, "r²SCAN": {"forms": 1, "paths": 4}}, "forms": [{"form": "A", "F": {"neighbours_A": {"Mo": [2.03, 2.03, 2.03, 2.04]}, "next_atom_beyond_those_A": 2.9, "Voronoi_volume_A3": 11.0, "Bader_charge_e": -0.82}, "over_the_lowest_form_eV": {"r²SCAN": 0.0}}], "lowest_form_over_the_lowest_state_of_F_here_eV": {"r²SCAN": 0.35, "PBEsol": 0.41, "RPBE": 0.51}, "main_hops": [{"hop": 1, "between_forms": ["A", "A"], "atoms_that_move_A": [["F", 1.58]], "F_at_the_top": {"neighbours_A": {"Mo": [1.99, 1.99, 2.07, 2.35, 2.36]}, "next_atom_beyond_those_A": 2.78, "Voronoi_volume_A3": 11.0, "Bader_charge_e": -0.83}, "top_over_its_two_ends_eV": {"r²SCAN": [0.22, 0.22]}, "top_over_the_lowest_form_eV": {"r²SCAN": 0.22}}], "lowest_route_in_any_direction": {"hops_in_a_repeat": 2, "repeat_A": 3.15, "highest_hop": 1, "migration_barrier_eV": {"r²SCAN": 0.22, "PBEsol": 0.24, "RPBE": 0.21}}}], "at_the_boundary": [{"defect": "F on a site", "searched": {"PET-MAD": {"starts": 24, "forms": 8}, "r²SCAN": {"forms": 1}}, "forms": [{"form": "A", "F": {"height_A": 0.77, "neighbours_A": {"Mo": [2.19, 2.22, 2.23, 2.23]}, "next_atom_beyond_those_A": 3.41, "Voronoi_volume_A3": 16.2, "from_the_nearest_Mo_site_A": 1.31, "Bader_charge_e": -0.8}, "over_the_lowest_form_eV": {"r²SCAN": 0.0}}], "lowest_form_over_the_lowest_state_of_F_here_eV": {"r²SCAN": 0.04, "PBEsol": 0.09, "RPBE": 0.07}}, {"defect": "F in place of Mo, with one Mo vacancy", "not_calculated": "The learned potential put this defect's forms, and any routes that it found, over 1 eV above another's."}, {"defect": "F as an interstitial", "searched": {"PET-MAD": {"starts": 104, "forms": 27, "paths": 124}, "r²SCAN": {"forms": 8, "paths": 8, "further_tops_looked_at": 15}}, "forms": [{"form": "A", "F": {"height_A": 0.66, "neighbours_A": {"Mo": [2.11, 2.21, 2.21, 2.24]}, "next_atom_beyond_those_A": 3.08, "Voronoi_volume_A3": 14.6, "Bader_charge_e": -0.82}, "over_the_lowest_form_eV": {"r²SCAN": 0.0}}, {"form": "B", "F": {"height_A": 0.0, "neighbours_A": {"Mo": [2.16, 2.16, 2.3, 2.3]}, "next_atom_beyond_those_A": 2.93, "Voronoi_volume_A3": 13.3, "Bader_charge_e": -0.83}, "over_the_lowest_form_eV": {"r²SCAN": 0.2}}, {"form": "C", "F": {"height_A": 0.88, "neighbours_A": {"Mo": [2.07, 2.08, 2.19, 2.19]}, "next_atom_beyond_those_A": 2.79, "Voronoi_volume_A3": 14.2, "Bader_charge_e": -0.81}, "over_the_lowest_form_eV": {"r²SCAN": 0.24}}, {"form": "D", "F": {"height_A": 1.16, "neighbours_A": {"Mo": [2.17, 2.21, 2.26, 2.3, 2.33]}, "next_atom_beyond_those_A": 2.75, "Voronoi_volume_A3": 13.5, "Bader_charge_e": -0.81}, "host_atoms_well_off_their_sites": 1, "over_the_lowest_form_eV": {"r²SCAN": 1.27}}, {"form": "E", "F": {"height_A": 0.71, "neighbours_A": {"Mo": [2.1, 2.1, 2.13, 2.13]}, "next_atom_beyond_those_A": 2.92, "Voronoi_volume_A3": 12.5, "Bader_charge_e": -0.81}, "over_the_lowest_form_eV": {"r²SCAN": 1.49}}, {"form": "F", "F": {"height_A": 1.66, "neighbours_A": {"Mo": [2.17, 2.18, 2.24, 2.24, 2.49, 2.56]}, "next_atom_beyond_those_A": 3.24, "Voronoi_volume_A3": 12.5, "Bader_charge_e": -0.83}, "host_atoms_well_off_their_sites": 1, "over_the_lowest_form_eV": {"r²SCAN": 2.1}}, {"form": "G", "F": {"height_A": 1.88, "neighbours_A": {"Mo": [2.15, 2.16, 2.16, 2.17, 2.3]}, "next_atom_beyond_those_A": 3.22, "Voronoi_volume_A3": 12.5, "Bader_charge_e": -0.83}, "over_the_lowest_form_eV": {"r²SCAN": 2.33}}], "lowest_form_over_the_lowest_state_of_F_here_eV": {"r²SCAN": 0.0, "PBEsol": 0.0, "RPBE": 0.0}, "main_hops": [{"hop": 1, "between_forms": ["C", "B"], "atoms_that_move_A": [["F", 1.83]], "F_at_the_top": {"height_A": 0.04, "neighbours_A": {"Mo": [2.08, 2.19, 2.22, 2.39, 2.49]}, "next_atom_beyond_those_A": 2.98, "Voronoi_volume_A3": 13.3, "Bader_charge_e": -0.82}, "top_over_its_two_ends_eV": {"r²SCAN": [0.27, 0.31]}, "top_over_the_lowest_form_eV": {"r²SCAN": 0.51}}, {"hop": 2, "between_forms": ["A", "D"], "atoms_that_move_A": [["F", 2.97], ["Mo", 1.4]], "F_at_the_top": {"height_A": 0.62, "neighbours_A": {"Mo": [2.06, 2.14, 2.19]}, "next_atom_beyond_those_A": 2.6, "Voronoi_volume_A3": 13.5, "Bader_charge_e": -0.81}, "top_over_its_two_ends_eV": {"r²SCAN": [1.68, 0.41]}, "top_over_the_lowest_form_eV": {"r²SCAN": 1.68}}, {"hop": 3, "between_forms": ["D", "F"], "atoms_that_move_A": [["F", 2.09]], "F_at_the_top": {"height_A": 1.49, "neighbours_A": {"Mo": [2.15, 2.16, 2.28, 2.41, 2.45, 2.68]}, "next_atom_beyond_those_A": 2.96, "Voronoi_volume_A3": 12.7, "Bader_charge_e": -0.82}, "top_over_its_two_ends_eV": {"r²SCAN": [0.94, 0.12]}, "top_over_the_lowest_form_eV": {"r²SCAN": 2.22}}, {"hop": 4, "between_forms": ["G", "E"], "atoms_that_move_A": [["F", 1.44]], "F_at_the_top": {"height_A": 1.46, "neighbours_A": {"Mo": [2.04, 2.07, 2.15, 2.38]}, "next_atom_beyond_those_A": 2.68, "Voronoi_volume_A3": 12.7, "Bader_charge_e": -0.82}, "top_over_its_two_ends_eV": {"r²SCAN": [0.25, 1.09]}, "top_over_the_lowest_form_eV": {"r²SCAN": 2.59}}, {"hop": 5, "between_forms": ["F", "G"], "atoms_that_move_A": [["F", 2.08], ["Mo", 0.94]], "F_at_the_top": {"height_A": 1.75, "neighbours_A": {"Mo": [2.04, 2.08, 2.08]}, "next_atom_beyond_those_A": 2.71, "Voronoi_volume_A3": 12.7, "Bader_charge_e": -0.82}, "top_over_its_two_ends_eV": {"r²SCAN": [0.87, 0.64]}, "top_over_the_lowest_form_eV": {"r²SCAN": 2.97}}], "lowest_route_along_[001]": {"hops_in_a_repeat": 2, "repeat_A": {"[001]": 3.15, "[1-50]": 0.0}, "highest_hop": 1, "migration_barrier_eV": {"r²SCAN": 0.51, "PBEsol": 0.48, "RPBE": 0.54}}, "lowest_route_along_[1-50]": {"hops_in_a_repeat": 5, "repeat_A": {"[001]": 1.58, "[1-50]": 8.03}, "highest_hop": 5, "migration_barrier_eV": {"r²SCAN": 2.97, "PBEsol": 2.81, "RPBE": 2.75}}}], "result": {"in the perfect crystal": {"carried_in_r²SCAN_by": "F as an interstitial", "activation_energy_eV": {"r²SCAN": 0.57, "PBEsol": 0.65, "RPBE": 0.71}}, "along [001]": {"carried_in_r²SCAN_by": "F as an interstitial", "activation_energy_eV": {"r²SCAN": 0.51, "PBEsol": 0.48, "RPBE": 0.54}}, "along [1-50]": {"carried_in_r²SCAN_by": "F as an interstitial", "activation_energy_eV": {"r²SCAN": 2.97, "PBEsol": 2.81, "RPBE": 2.75}}, "segregation_energy_eV_negative_if_bound": {"r²SCAN": -2.95, "PBEsol": -2.82, "RPBE": -2.71}, "easiest_top_over_the_lowest_state_in_the_perfect_crystal_eV": {"r²SCAN": -2.44, "PBEsol": -2.33, "RPBE": -2.17}, "easiest_direction_less_the_perfect_crystal_eV": {"r²SCAN": -0.06, "PBEsol": -0.17, "RPBE": -0.17}, "agreement": "The methods agree on the sign. In r²SCAN, PBEsol and RPBE the activation energy is lower along the boundary. They span 0.11 eV, or 65% of the largest.", "with_the_segregation_energy_counted": {"about": "That difference plus the segregation energy is the change in the activation energy of the flux of F, while it's dilute and in equilibrium with the perfect crystal. A strongly bound one soon fills its sites, and then gains less.", "easiest_direction_less_the_perfect_crystal_eV": {"r²SCAN": -3.01, "PBEsol": -2.98, "RPBE": -2.88}, "agreement": "The methods agree on the sign. In r²SCAN, PBEsol and RPBE that flux has a lower activation energy along the boundary. They span 0.13 eV, or 4% of the largest."}, "log10_rates": {"about": "The common logarithm of (kT/h) exp(−E/kT), per second, with that activation energy as E. The prefactor is assumed, and entropies and correlation are left out, so it may be off by a few powers of ten.", "at_100_C": {"easiest direction": {"r²SCAN": 6.0, "PBEsol": 6.4, "RPBE": 5.6, "spread": 0.8}, "perfect crystal": {"r²SCAN": 5.2, "PBEsol": 4.1, "RPBE": 3.3, "spread": 1.9}}, "at_400_C": {"easiest direction": {"r²SCAN": 9.3, "PBEsol": 9.6, "RPBE": 9.1, "spread": 0.5}, "perfect crystal": {"r²SCAN": 8.9, "PBEsol": 8.3, "RPBE": 7.8, "spread": 1.1}}}}, "structures": {"of": "F as an interstitial, at the boundary, relaxed in r²SCAN", "cell_A": [[4.7262, 8.0329, 0.0], [-4.7262, 8.0329, 0.0], [0.0, 0.0, 26.3832]], "boundary_at_z_A": 13.19, "symbols": "Mo Mo Mo Mo Mo Mo Mo Mo Mo Mo Mo Mo Mo Mo Mo Mo Mo Mo Mo Mo Mo Mo Mo Mo Mo Mo Mo Mo Mo Mo Mo Mo Mo Mo Mo Mo Mo Mo Mo Mo Mo Mo Mo Mo Mo Mo Mo Mo Mo Mo Mo Mo Mo Mo Mo Mo Mo Mo Mo Mo Mo Mo Mo Mo Mo Mo Mo Mo Mo Mo Mo Mo Mo Mo Mo Mo Mo Mo Mo Mo Mo Mo Mo Mo Mo Mo Mo Mo Mo Mo Mo Mo Mo Mo Mo Mo Mo Mo Mo Mo Mo Mo Mo Mo Mo Mo Mo Mo Mo Mo Mo Mo Mo Mo Mo Mo Mo Mo Mo Mo Mo Mo Mo Mo Mo Mo F", "lowest_form_A": [[0.0, 6.82, 0.0], [1.58, 1.94, 0.0], [0.0, 3.78, 1.27], [0.0, 0.58, 1.61], [0.0, 0.58, 24.78], [0.0, 3.78, 25.11], [-1.58, 14.86, 0.0], [0.0, 9.97, 0.0], [-1.58, 11.81, 1.27], [-1.58, 8.61, 1.61], [-1.58, 8.61, 24.78], [-1.58, 11.81, 25.11], [1.58, 14.86, 0.0], [3.15, 9.97, 0.0], [1.58, 11.81, 1.27], [1.58, 8.61, 1.61], [1.58, 8.61, 24.78], [1.58, 11.81, 25.11], [1.58, 5.63, 2.17], [1.58, 2.46, 2.96], [-0.0, 7.41, 3.43], [0.0, 4.35, 4.15], [-0.0, 1.22, 4.71], [1.57, 6.18, 5.3], [1.57, 3.09, 5.96], [1.57, 0.0, 6.56], [-0.0, 4.95, 7.16], [-0.0, 1.86, 7.8], [1.58, 6.81, 8.41], [1.56, 3.7, 8.98], [1.57, 0.63, 9.67], [-0.01, 5.58, 10.18], [-0.01, 2.44, 10.86], [1.55, 7.46, 11.53], [1.55, 4.28, 11.92], [1.99, 1.33, 12.88], [-0.0, 6.12, 13.2], [1.61, 4.26, 14.47], [1.57, 7.46, 14.85], [0.0, 2.48, 15.64], [0.0, 5.59, 16.18], [1.59, 0.61, 16.75], [1.57, 3.7, 17.41], [1.57, 6.8, 17.97], [-0.0, 1.85, 18.61], [0.0, 4.96, 19.21], [1.58, -0.0, 19.83], [1.58, 3.09, 20.43], [1.58, 6.18, 21.08], [0.0, 1.22, 21.68], [0.0, 4.35, 22.23], [0.0, 7.41, 22.95], [1.58, 2.46, 23.42], [1.58, 5.63, 24.21], [-0.0, 13.66, 2.18], [0.0, 10.49, 2.96], [-1.58, 15.44, 3.43], [-1.58, 12.38, 4.15], [-1.58, 9.26, 4.71], [-0.0, 14.21, 5.3], [-0.0, 11.12, 5.95], [-0.0, 8.03, 6.56], [-1.58, 12.99, 7.17], [-1.58, 9.89, 7.8], [-0.0, 14.85, 8.4], [-0.0, 11.73, 8.98], [-0.0, 8.65, 9.66], [-1.57, 13.6, 10.19], [-1.56, 10.46, 10.88], [-0.01, 15.47, 11.47], [-0.01, 12.3, 11.94], [-0.01, 9.39, 13.17], [-1.57, 14.18, 13.19], [0.0, 12.26, 14.46], [-0.0, 15.45, 14.9], [-1.58, 10.44, 15.49], [-1.57, 13.61, 16.18], [0.0, 8.65, 16.7], [0.0, 11.73, 17.4], [0.0, 14.84, 17.99], [-1.57, 9.88, 18.58], [-1.58, 12.98, 19.21], [0.0, 8.03, 19.82], [0.0, 11.12, 20.42], [0.0, 14.21, 21.09], [-1.57, 9.25, 21.67], [-1.58, 12.38, 22.24], [-1.58, 15.44, 22.95], [0.0, 10.49, 23.42], [0.0, 13.66, 24.21], [3.15, 13.66, 2.17], [3.15, 10.49, 2.96], [1.58, 15.44, 3.43], [1.58, 12.38, 4.15], [1.57, 9.26, 4.71], [3.15, 14.22, 5.3], [3.15, 11.12, 5.96], [3.15, 8.03, 6.56], [1.57, 12.99, 7.17], [1.57, 9.89, 7.8], [3.14, 14.84, 8.41], [3.15, 11.74, 8.98], [3.15, 8.66, 9.67], [1.56, 13.6, 10.19], [1.55, 10.46, 10.89], [3.16, 15.49, 11.53], [3.16, 12.32, 11.92], [2.74, 9.36, 12.88], [1.56, 14.18, 13.19], [3.12, 12.29, 14.47], [3.15, 15.49, 14.85], [1.58, 10.44, 15.49], [1.57, 13.6, 16.18], [3.14, 8.64, 16.75], [3.16, 11.73, 17.41], [3.15, 14.84, 17.97], [1.57, 9.88, 18.58], [1.57, 12.98, 19.21], [3.15, 8.03, 19.83], [3.15, 11.12, 20.43], [3.15, 14.22, 21.08], [1.58, 9.25, 21.67], [1.58, 12.38, 22.24], [1.58, 15.44, 22.95], [3.15, 10.49, 23.42], [3.15, 13.66, 24.21], [-0.0, 1.36, 13.85]], "top_of_the_easiest_route_A": [[0.0, 6.82, 0.0], [1.58, 1.94, 0.0], [0.0, 3.78, 1.27], [0.0, 0.58, 1.61], [0.0, 0.58, 24.78], [0.0, 3.78, 25.11], [-1.58, 14.86, 0.0], [0.0, 9.97, 0.0], [-1.58, 11.81, 1.27], [-1.58, 8.61, 1.61], [-1.58, 8.61, 24.78], [-1.58, 11.81, 25.11], [1.58, 14.86, 0.0], [3.15, 9.97, 0.0], [1.58, 11.81, 1.27], [1.58, 8.61, 1.61], [1.58, 8.61, 24.78], [1.58, 11.81, 25.11], [1.58, 5.63, 2.18], [1.58, 2.46, 2.97], [0.0, 7.41, 3.45], [0.0, 4.35, 4.16], [-0.0, 1.22, 4.73], [1.57, 6.18, 5.32], [1.57, 3.08, 5.98], [1.57, -0.0, 6.58], [-0.0, 4.95, 7.19], [-0.0, 1.85, 7.84], [1.57, 6.8, 8.43], [1.58, 3.68, 9.01], [1.58, 0.62, 9.72], [-0.01, 5.56, 10.2], [-0.01, 2.4, 10.98], [1.57, 7.44, 11.58], [1.54, 4.27, 11.9], [1.46, 1.15, 13.19], [-0.03, 6.01, 13.19], [1.55, 4.28, 14.49], [1.58, 7.45, 14.8], [0.01, 2.41, 15.41], [0.0, 5.57, 16.18], [1.59, 0.63, 16.66], [1.59, 3.68, 17.38], [1.58, 6.81, 17.95], [0.0, 1.85, 18.54], [0.0, 4.95, 19.2], [1.58, 0.0, 19.8], [1.58, 3.09, 20.4], [1.58, 6.18, 21.07], [0.0, 1.22, 21.65], [0.0, 4.35, 22.22], [0.0, 7.41, 22.94], [1.58, 2.46, 23.41], [1.58, 5.63, 24.2], [0.0, 13.66, 2.18], [-0.0, 10.49, 2.97], [-1.58, 15.44, 3.44], [-1.58, 12.38, 4.16], [-1.58, 9.25, 4.73], [-0.0, 14.21, 5.32], [-0.0, 11.12, 5.98], [0.0, 8.03, 6.58], [-1.58, 12.98, 7.19], [-1.58, 9.88, 7.84], [-0.01, 14.84, 8.43], [-0.01, 11.72, 8.99], [-0.0, 8.65, 9.72], [-1.58, 13.61, 10.2], [-1.58, 10.43, 10.92], [-0.01, 15.51, 11.58], [-0.01, 12.41, 11.85], [0.08, 8.97, 13.19], [-1.6, 14.14, 13.19], [0.02, 12.43, 14.53], [0.0, 15.52, 14.8], [-1.56, 10.44, 15.46], [-1.56, 13.62, 16.19], [0.01, 8.66, 16.66], [0.0, 11.72, 17.39], [0.0, 14.85, 17.96], [-1.57, 9.89, 18.55], [-1.57, 12.99, 19.2], [0.01, 8.03, 19.8], [0.01, 11.12, 20.41], [0.0, 14.22, 21.07], [-1.57, 9.26, 21.65], [-1.57, 12.38, 22.22], [-1.57, 15.44, 22.94], [0.0, 10.49, 23.41], [0.0, 13.66, 24.2], [3.15, 13.66, 2.18], [3.15, 10.49, 2.97], [1.58, 15.44, 3.44], [1.58, 12.38, 4.16], [1.58, 9.26, 4.73], [3.15, 14.21, 5.32], [3.15, 11.12, 5.98], [3.15, 8.03, 6.58], [1.57, 12.98, 7.18], [1.57, 9.88, 7.83], [3.15, 14.84, 8.43], [3.14, 11.72, 9.0], [3.15, 8.65, 9.72], [1.58, 13.62, 10.19], [1.57, 10.43, 10.93], [3.14, 15.47, 11.58], [3.11, 12.25, 11.92], [3.13, 9.31, 13.19], [1.58, 14.11, 13.19], [3.14, 12.26, 14.47], [3.15, 15.47, 14.8], [1.59, 10.44, 15.46], [1.59, 13.63, 16.2], [3.16, 8.66, 16.67], [3.16, 11.72, 17.39], [3.16, 14.85, 17.96], [1.58, 9.88, 18.55], [1.58, 12.99, 19.2], [3.16, 8.04, 19.81], [3.16, 11.12, 20.41], [3.16, 14.21, 21.07], [1.58, 9.26, 21.66], [1.58, 12.38, 22.22], [1.58, 15.44, 22.94], [3.15, 10.49, 23.41], [3.15, 13.66, 24.2], [-0.79, 10.86, 13.24]]}, "run_times": ["search for forms and paths on the learned potential PET-MAD, 16 runs (126 to 129 atoms): 2 to 855 s each on 8 vCPUs (AMD EPYC, Intel Xeon).", "search for forms and paths on the learned potential PET-MAD, 2 runs (125 to 127 atoms): 1,225 to 4,016 s each on 16 vCPUs (AMD EPYC, Intel Xeon).", "force constants on the learned potential PET-MAD, from which DFT's optimiser starts, 8 runs (126 to 127 atoms): 33 to 167 s each on 8 vCPUs (AMD EPYC, Intel Xeon).", "r²SCAN relaxations of forms, paths and saddles in the DFT code, 11 runs (126 to 127 atoms): 30 to 154 s each on one H100.", "r²SCAN single point, with a search for lower electronic states, in the DFT code, 13 runs (126 to 127 atoms): 57 to 70 s each on one H100.", "PBEsol stresses of the perfect crystal, for its lattice, in the DFT code (1 atoms): 5 s on 16 vCPUs (AMD EPYC).", "PBEsol single point, with a search for lower electronic states, in the DFT code, 4 runs (126 to 127 atoms): 29 to 32 s each on one H100.", "RPBE stresses of the perfect crystal, for its lattice, in the DFT code (1 atoms): 4 s on 16 vCPUs (AMD EPYC).", "RPBE single point, with a search for lower electronic states, in the DFT code, 4 runs (126 to 127 atoms): 28 to 48 s each on one H100.", "r²SCAN single point, with a search for lower electronic states, in the DFT code, 2 runs (126 to 128 atoms): 310 to 844 s each on 16 vCPUs (AMD EPYC).", "PBEsol single point, with a search for lower electronic states, in the DFT code, 2 runs (126 to 128 atoms): 219 to 436 s each on 16 vCPUs (AMD EPYC, AMD EPYC 9R45).", "RPBE single point, with a search for lower electronic states, in the DFT code, 2 runs (126 to 128 atoms): 174 to 560 s each on 16 vCPUs (AMD EPYC, Intel Xeon).", "r²SCAN relaxations of forms, paths and saddles in the DFT code, 5 runs (128 to 129 atoms): 167 to 775 s each on 16 vCPUs (AMD EPYC).", "r²SCAN single point, with a search for lower electronic states, in the DFT code, 3 runs (128 to 129 atoms): 37 to 40 s each on one H200.", "PBEsol single point, with a search for lower electronic states, in the DFT code, 3 runs (128 to 129 atoms): 29 to 32 s each on one H200.", "RPBE single point, with a search for lower electronic states, in the DFT code, 3 runs (128 to 129 atoms): 16 to 25 s each on one H200.", "r²SCAN relaxations of forms, paths and saddles in the DFT code, in which at least one calculation stopped for want of memory, 5 runs: 123 to 433 s each on 8 vCPUs (AMD EPYC).", "r²SCAN relaxations of forms, paths and saddles in the DFT code (129 atoms): 398 s on 32 vCPUs (AMD EPYC)."]}